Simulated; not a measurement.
{"material": "amorphous Si₅₈Al₂₄La₉Ta₉ oxynitride with 27% N", "family": "silicate, aluminate and oxynitride glasses", "design": {"Al": 24, "Mg": 0, "Sr": 0, "La": 9, "Y": 0, "Sc": 0, "Ta": 9, "Ti": 0, "nitrogen": 27}, "nominal_atomic_percent": {"Si": 21.83, "Al": 9.04, "La": 3.39, "Ta": 3.39, "O": 45.52, "N": 16.84}, "method": "One small cell of this glass, which a learned potential quenched from the melt. r²SCAN in the DFT code relaxed the atoms without spin, in a cell whose volume the potential had set, and HSE06 was run on the result. A gap lies between a cell's highest filled and lowest empty levels at Γ, so tail and defect states count. The formation energy is from the elements' crystals and O₂ and N₂ molecules, with no correction. The quench is many orders of magnitude faster than any real melt's, and the glass has no hydrogen or pores, so a deposited film may be denser or lighter. This composition may crystallise, unmix or lose nitrogen when it is really melted.", "check_against_measurements": "None of these values has been checked against measurements.", "atoms_in_the_cell": {"Al": 7, "La": 3, "N": 13, "O": 37, "Si": 17, "Ta": 3}, "shows_crystalline_order": false, "formation_energy_ev_per_atom": -2.489, "r2scan_gap_ev": 3.776, "hse06_gap_ev": 4.739, "relaxation": {"converged": true, "steps": 13, "energy_change_ev": -0.235, "largest_force_left_ev_per_angstrom": 0.067}, "structure_from_the_learned_potential": {"cubic_cell_side_angstrom": 10.213, "positions_angstrom": {"Al": [[0.318, 2.824, 10.174], [8.607, 0.119, 8.558], [7.166, 7.175, 3.207], [0.72, 0.803, 2.316], [2.922, 5.115, 0.296], [7.723, 6.315, 0.426], [1.946, 7.887, 2.209]], "La": [[5.408, 4.162, 5.455], [3.947, 7.562, 4.812], [3.972, 8.771, 8.653]], "N": [[9.606, 6.612, 0.22], [7.303, 8.95, 2.604], [6.318, 2.52, 0.658], [2.258, 8.441, 6.593], [1.437, 5.715, 7.05], [4.814, 9.728, 0.569], [3.074, 0.639, 7.701], [9.135, 4.298, 7.487], [1.101, 2.591, 8.556], [6.863, 5.924, 2.002], [4.567, 4.72, 0.888], [4.847, 1.063, 2.869], [7.783, 0.482, 10.171]], "O": [[7.47, 9.315, 7.724], [0.871, 8.702, 1.133], [9.946, 9.885, 3.23], [5.288, 8.284, 6.817], [0.764, 2.167, 3.402], [8.823, 3.249, 0.084], [9.772, 5.464, 5.051], [6.947, 7.794, 10.039], [6.27, 3.736, 7.78], [3.436, 8.7, 2.614], [8.989, 7.4, 3.51], [5.856, 3.597, 3.067], [9.803, 9.195, 9.058], [0.566, 2.987, 5.939], [1.257, 4.287, 0.463], [3.025, 2.374, 4.646], [3.999, 5.744, 6.353], [7.111, 5.102, 9.517], [8.144, 9.098, 5.181], [2.021, 6.37, 1.227], [4.518, 5.654, 3.493], [9.778, 7.172, 7.045], [3.161, 3.452, 7.1], [1.278, 0.598, 5.527], [1.53, 7.634, 9.008], [9.036, 1.52, 7.617], [3.811, 2.656, 9.371], [10.011, 1.457, 0.984], [1.375, 7.162, 3.73], [7.714, 1.721, 2.444], [6.402, 7.119, 4.763], [3.404, 5.459, 8.87], [10.165, 5.284, 2.537], [5.506, 1.946, 5.326], [3.717, 10.107, 5.122], [2.388, 0.624, 1.747], [7.281, 6.127, 7.084]], "Si": [[4.3, 1.313, 4.502], [2.94, 5.053, 7.36], [2.732, 2.225, 8.179], [5.442, 5.06, 2.3], [10.047, 2.741, 7.401], [10.201, 6.318, 3.778], [10.009, 5.531, 6.652], [7.559, 4.775, 7.976], [0.233, 8.099, 9.99], [1.386, 2.094, 4.847], [8.659, 9.109, 3.647], [3.849, 10.188, 1.906], [8.202, 1.909, 0.824], [1.198, 7.425, 7.386], [2.493, 10.093, 6.313], [0.481, 5.632, 1.063], [6.116, 2.149, 2.328]], "Ta": [[7.12, 8.002, 6.472], [6.708, 9.352, 0.79], [5.428, 3.63, 9.71]]}}, "structure_relaxed_by_dft": {"cubic_cell_side_angstrom": 10.213, "positions_angstrom": {"Al": [[0.332, 2.839, 10.17], [8.616, 0.112, 8.537], [7.161, 7.171, 3.204], [0.741, 0.783, 2.345], [2.931, 5.125, 0.291], [7.726, 6.326, 0.434], [1.976, 7.895, 2.217]], "La": [[5.557, 4.18, 5.435], [3.973, 7.551, 4.843], [3.97, 8.939, 8.663]], "N": [[9.621, 6.644, 0.241], [7.303, 8.95, 2.61], [6.075, 2.48, 0.607], [2.267, 8.432, 6.576], [1.473, 5.711, 7.044], [4.806, 9.734, 0.569], [3.007, 0.654, 7.658], [9.137, 4.314, 7.497], [1.059, 2.58, 8.544], [6.896, 5.904, 2.013], [4.571, 4.773, 0.897], [4.857, 1.043, 2.901], [7.804, 0.493, 10.16]], "O": [[7.518, 9.234, 7.756], [0.942, 8.73, 1.114], [9.953, 9.862, 3.23], [5.302, 8.318, 6.784], [0.655, 2.17, 3.406], [8.819, 3.211, 0.118], [9.787, 5.471, 5.068], [6.955, 7.828, 10.068], [6.319, 3.718, 7.774], [3.473, 8.685, 2.635], [8.981, 7.402, 3.56], [5.878, 3.576, 3.036], [9.856, 9.234, 9.064], [0.54, 2.99, 5.937], [1.245, 4.302, 0.464], [2.94, 2.337, 4.608], [4.054, 5.7, 6.334], [7.105, 5.112, 9.539], [8.123, 9.147, 5.205], [2.031, 6.38, 1.224], [4.563, 5.648, 3.523], [9.809, 7.172, 7.058], [3.162, 3.423, 7.065], [1.205, 0.58, 5.509], [1.563, 7.639, 9.0], [8.996, 1.521, 7.579], [3.705, 2.631, 9.397], [10.073, 1.429, 0.975], [1.379, 7.171, 3.729], [7.677, 1.718, 2.361], [6.43, 7.102, 4.769], [3.419, 5.373, 8.851], [10.176, 5.284, 2.552], [5.423, 1.988, 5.36], [3.675, 10.11, 5.102], [2.409, 0.643, 1.813], [7.291, 6.141, 7.112]], "Si": [[4.253, 1.334, 4.513], [2.979, 5.021, 7.321], [2.695, 2.236, 8.157], [5.458, 5.06, 2.306], [10.011, 2.74, 7.388], [10.207, 6.332, 3.788], [10.038, 5.535, 6.669], [7.553, 4.785, 8.008], [0.274, 8.119, 9.98], [1.317, 2.074, 4.83], [8.65, 9.124, 3.677], [3.867, 10.182, 1.922], [8.377, 1.812, 0.849], [1.235, 7.409, 7.383], [2.438, 10.083, 6.269], [0.489, 5.652, 1.081], [6.066, 2.138, 2.272]], "Ta": [[7.115, 7.998, 6.471], [6.721, 9.375, 0.816], [5.332, 3.638, 9.674]]}}, "run_times": ["a learned potential's quench at 7 K/ps in LAMMPS, 4 melts to a run, 4 runs (398 to 399 atoms): 3,534 to 5,071 s each on 4 vCPUs (AMD EPYC).", "a learned potential's quench of 6 small cells in LAMMPS (80 atoms): 227 s on 4 vCPUs (AMD EPYC).", "r²SCAN relaxation, 6 runs (79 to 80 atoms): 36 to 95 s each on 16 vCPUs (Intel Xeon).", "r²SCAN single point, 6 runs (79 to 80 atoms): 11 to 16 s each on 16 vCPUs (Intel Xeon).", "HSE06 single point, 6 runs (79 to 80 atoms): 17 to 39 s each on 16 vCPUs (Intel Xeon)."]}